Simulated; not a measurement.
{"formula": "La2Ni9Si", "space_group": "Cmmm", "property": "Bader charges", "method": {"name": "r²SCAN, with Bader's analysis of the density", "program": "our DFT code", "known_error": "In our tests on over 100 crystals, our DFT code's and VASP's mean charges of an element differed by 0.01 e in the median, and by about 0.3 e at most, in perchlorates, where our DFT code's match a calculation with all the electrons."}, "notes": ["A Bader charge is not an oxidation state: in a salt it's usually smaller, and in an alloy it also counts how the atoms share the space.", "Our own script averages the atoms' charges, and gives any maximum of the density on a bond between two like atoms of a non-metal or metalloid to those atoms.", "Electrons between the atoms, as in an electride, count as an atom's unless the density has a maximum there."], "caution": "The crystal's structure or ground state is in some doubt; see the notes after the results.", "values": {"mean_charges_e": {"La": 1.43, "Ni": -0.32, "Si": -0.01}, "mean_basin_volumes_Å3": {"La": 19.0, "Ni": 12.9, "Si": 14.1}}, "structure": {"cell": {"a": 5.088, "b": 8.367, "c": 7.898}, "sites": [["La", "4k", 0, 0, 0.2407], ["Ni", "2b", 0.5, 0, 0], ["Ni", "4e", 0.25, 0.25, 0], ["Ni", "4f", 0.25, 0.25, 0.5], ["Ni", "8n", 0, 0.339, 0.2517], ["Si", "2c", 0.5, 0, 0.5]], "relaxed_in": "r²SCAN", "starting_structure": "a guess, made by putting other elements into another crystal's structure, and relaxing or resizing it with learned potentials"}, "ground_state": {"method": "r²SCAN", "program": "our DFT code", "energy_above_hull_meV_per_atom": 2, "magnetic_order": "ferromagnetic"}, "notes_on_the_results": {"notes": ["The remaining notes are on the crystal's structure and ground state.", "DFT often gives a metal weak moments that the real one lacks, so this one's may not be real."]}, "run_times": {"this_property": ["Our DFT code, r²SCAN single point with Bader charges (12 atoms, 600 k-points, spin-polarised): 54 s on 16 vCPUs (AMD EPYC)."]}}